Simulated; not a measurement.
{"formula": "FrCoS2", "space_group": "Immm", "property": "Bader charges", "method": {"name": "r²SCAN+rVV10, with Bader's analysis of the density", "program": "our DFT code", "known_error": "In our tests on over 100 crystals, our DFT code's and VASP's mean charges of an element differed by 0.01 e in the median, and by about 0.3 e at most, in perchlorates, where our DFT code's match a calculation with all the electrons."}, "notes": ["Sites are numbered by element in the order of the structure's list, and are given only where an element's atoms differ by 0.05 e or more.", "A range is over the atoms of one site, which the magnetic order or its distortion makes unlike.", "A Bader charge is not an oxidation state: in a salt it's usually smaller, and in an alloy it also counts how the atoms share the space.", "Our own script averages the atoms' charges, and gives any maximum of the density on a bond between two like atoms of a non-metal or metalloid to those atoms.", "Electrons between the atoms, as in an electride, count as an atom's unless the density has a maximum there.", "The values leave out spin–orbit coupling.", "The remaining notes are on the crystal's structure and ground state.", "Nearly all the compounds of Fr from which the hull is built are copies of like elements' compounds, so a missing competing phase is likelier than usual.", "Without a U, r²SCAN+rVV10 can turn an insulating sulfide or selenide with moments into a metal, as r²SCAN did GaV₄S₈ in our tests, though most such metals had no gap in HSE06 either.", "r²SCAN+rVV10 can give a metal moments that are too large, or that the real one lacks, and can choose the wrong order."], "caution": "The crystal's structure or ground state is in some doubt; see the notes after the results.", "structure": {"cell": {"a": 5.376, "b": 7.142, "c": 11.936}, "sites": [["Fr", "4i", 0, 0, 0.3291], ["Co", "4e", 0.248, 0, 0], ["S", "4g", 0, 0.2414, 0], ["S", "4j", 0.5, 0, 0.1438]], "relaxed_in": "r²SCAN+rVV10", "starting_structure": "a guess, made by putting other elements into another crystal's structure, with its cell estimated from like compounds, by learned potentials and a fit to DFT's volumes"}, "values": {"mean_charges_e": {"Fr": 0.84, "Co": 0.84, "S": -0.84}, "charges_of_unlike_sites_e": {"Co": {"from": 0.81, "to": 0.87}, "S1": -0.81, "S2": -0.87}, "mean_basin_volumes_Å3": {"Fr": 41.0, "Co": 11.5, "S": 31.1}}, "ground_state": {"method": "r²SCAN+rVV10", "program": "our DFT code", "energy_above_hull_meV_per_atom": 3, "magnetic_order": "ferrimagnetic"}, "notes_on_the_results": {"notes": ["The remaining notes are on the crystal's structure and ground state.", "In its magnetic order, a distortion shifts atoms by up to 0.01 Å, which is averaged out in the structure that is given."]}, "run_times": {"this_property": ["Our DFT code, r²SCAN+rVV10 single point with Bader charges (16 atoms, 180 k-points, spin-polarised): 37 s on 16 vCPUs (AMD EPYC)."]}}